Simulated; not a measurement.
{"series": "Selective deposition: Hf(NMe₂)₄ [tetrakis(dimethylamido)hafnium] on a layer of SiMe₂(C₂H₄CF₃)(NMe₂) [(dimethylamino)dimethyl(3,3,3-trifluoropropyl)silane] on each surface", "what_changes": "the surface", "about": "These values are gathered from the members' own records, and the series may have further members that aren't given here. A pair of members is compared in the methods that have both. The methods disagree on it if two put it in opposite orders, each by more than any stated margin, and it's otherwise too close to tell if one is within that margin. Signs are counted likewise. A percentage is null where the mean size is within the margin. Agreement between methods doesn't show that they're right.", "quantities": [{"quantity": "the whole precursor's adsorption energy on the full layer, in eV", "methods_and_checks": ["Plane-wave PAW DFT on slabs in the DFT code. Learned potentials proposed the structures, r²SCAN+rVV10 converged them, and any other method is a single point on those. Energies have no zero-point terms. Each member has the fastest of its searched reactions, by transition-state theory at 250 °C and 10 Pa, so the sort can change along the series. A product can fall back until its by-product leaves, or until a further step uses it up, which is assumed to take a second. An H atom that splits off an arriving molecule on a metal is assumed not to return. The layer is one packing in a small periodic cell, on an ideal slab, and a missing molecule repeats in every cell. A real layer has a range of gaps, and boundaries and dirt, and can spread aside to make room. A co-reactant can also change it, as by hydrolysing a silane's remaining ligands. So these numbers don't say whether a real film grows. No barrier in a layer has been checked against a measurement. Forty cases on layers were searched again, from another seed and with twice the effort. In r²SCAN+rVV10, 76 bound states moved by 0.06 eV on average (5% of the binding), and three were lower by 0.2 to 0.9 eV. 126 reactions' tops moved by 0.15 eV (13% of their mean distance from the gas's level): 12 were lower by 0.2 to 1.3 eV, and 14 higher by 0.2 to 1.0. So the fastest rate at 250 °C moved over a hundredfold on 17 of 75 faces. Both searches share their potentials and their rules for sites, and can miss the same path. These are calculated steps on ideal slabs, and no forecast of whether or where a film grows, even where the methods agree. A rule that we built on such steps called 22 of 50 published cases of selective deposition rightly (44%), where always saying “no selectivity” gets 25."], "members": [{"member": "amorphous HfO₂ with 6.7 OH per nm²", "r²SCAN+rVV10": -0.8, "rev-vdW-DF2": -0.65, "optB88-vdW": -1.05, "HSE06-D3(BJ)": -0.85, "ωB97M-V": -0.9}, {"member": "bare W(110)", "r²SCAN+rVV10": -1.13, "rev-vdW-DF2": -0.96, "optB88-vdW": -1.38}], "agreement": {"margin": 0.1, "all methods": {"on_each_member's_sign": {"agree": 2, "disagree": 0}, "on_each_pair's_order": {"agree": 1, "disagree": 0}}, "rev-vdW-DF2 against r²SCAN+rVV10": {"on_each_member's_sign": {"agree": 2, "disagree": 0}, "on_each_pair's_order": {"agree": 1, "disagree": 0}, "mean_difference": 0.16, "mean_absolute_difference_as_percent_of_the_mean_size": 16.6, "mean_absolute_difference_in_changes_between_members_as_percent_of_their_mean_size": 6.1}, "optB88-vdW against r²SCAN+rVV10": {"on_each_member's_sign": {"agree": 2, "disagree": 0}, "on_each_pair's_order": {"agree": 1, "disagree": 0}, "mean_difference": -0.25, "mean_absolute_difference_as_percent_of_the_mean_size": 25.9, "mean_absolute_difference_in_changes_between_members_as_percent_of_their_mean_size": 0.0}}}, {"quantity": "the energy of the fastest reaction's top on the full layer, from the reactants, in eV", "methods_and_checks": ["Plane-wave PAW DFT on slabs in the DFT code. Learned potentials proposed the structures, r²SCAN+rVV10 converged them, and any other method is a single point on those. Energies have no zero-point terms. Each member has the fastest of its searched reactions, by transition-state theory at 250 °C and 10 Pa, so the sort can change along the series. A product can fall back until its by-product leaves, or until a further step uses it up, which is assumed to take a second. An H atom that splits off an arriving molecule on a metal is assumed not to return. The layer is one packing in a small periodic cell, on an ideal slab, and a missing molecule repeats in every cell. A real layer has a range of gaps, and boundaries and dirt, and can spread aside to make room. A co-reactant can also change it, as by hydrolysing a silane's remaining ligands. So these numbers don't say whether a real film grows. No barrier in a layer has been checked against a measurement. Forty cases on layers were searched again, from another seed and with twice the effort. In r²SCAN+rVV10, 76 bound states moved by 0.06 eV on average (5% of the binding), and three were lower by 0.2 to 0.9 eV. 126 reactions' tops moved by 0.15 eV (13% of their mean distance from the gas's level): 12 were lower by 0.2 to 1.3 eV, and 14 higher by 0.2 to 1.0. So the fastest rate at 250 °C moved over a hundredfold on 17 of 75 faces. Both searches share their potentials and their rules for sites, and can miss the same path. These are calculated steps on ideal slabs, and no forecast of whether or where a film grows, even where the methods agree. A rule that we built on such steps called 22 of 50 published cases of selective deposition rightly (44%), where always saying “no selectivity” gets 25."], "members": [{"member": "amorphous HfO₂ with 6.7 OH per nm²", "note": "O–H* + Hf(NMe₂)₄ → O–Hf(NMe₂)₃* + HNMe₂. Its top is a constrained structure, and no saddle. Somewhere on its path other bonds changed too, or an inhibitor was pushed up.", "r²SCAN+rVV10": 0.25, "rev-vdW-DF2": 0.33, "optB88-vdW": -0.12, "HSE06-D3(BJ)": 0.32, "ωB97M-V": 0.19}, {"member": "bare W(110)", "note": "Hf(NMe₂)₄ → C₈H₂₃HfN₄* + H*, by C–H scission. Somewhere on its path inhibitors have moved across the face, with no barrier calculated for that.", "r²SCAN+rVV10": -0.54, "rev-vdW-DF2": -0.34, "optB88-vdW": -0.7}], "agreement": {"margin": 0.1, "all methods": {"on_each_member's_sign": {"agree": 1, "disagree": 1}, "on_each_pair's_order": {"agree": 1, "disagree": 0}}, "rev-vdW-DF2 against r²SCAN+rVV10": {"on_each_member's_sign": {"agree": 2, "disagree": 0}, "on_each_pair's_order": {"agree": 1, "disagree": 0}, "mean_difference": 0.14, "mean_absolute_difference_as_percent_of_the_mean_size": 35.4, "mean_absolute_difference_in_changes_between_members_as_percent_of_their_mean_size": 15.2}, "optB88-vdW against r²SCAN+rVV10": {"on_each_member's_sign": {"agree": 1, "disagree": 1}, "on_each_pair's_order": {"agree": 1, "disagree": 0}, "mean_difference": -0.265, "mean_absolute_difference_as_percent_of_the_mean_size": 67.1, "mean_absolute_difference_in_changes_between_members_as_percent_of_their_mean_size": 26.6}}}, {"quantity": "the whole precursor's adsorption energy on the layer with one molecule missing, in eV", "methods_and_checks": ["Plane-wave PAW DFT on slabs in the DFT code. Learned potentials proposed the structures, r²SCAN+rVV10 converged them, and any other method is a single point on those. Energies have no zero-point terms. Each member has the fastest of its searched reactions, by transition-state theory at 250 °C and 10 Pa, so the sort can change along the series. A product can fall back until its by-product leaves, or until a further step uses it up, which is assumed to take a second. An H atom that splits off an arriving molecule on a metal is assumed not to return. The layer is one packing in a small periodic cell, on an ideal slab, and a missing molecule repeats in every cell. A real layer has a range of gaps, and boundaries and dirt, and can spread aside to make room. A co-reactant can also change it, as by hydrolysing a silane's remaining ligands. So these numbers don't say whether a real film grows. No barrier in a layer has been checked against a measurement. Forty cases on layers were searched again, from another seed and with twice the effort. In r²SCAN+rVV10, 76 bound states moved by 0.06 eV on average (5% of the binding), and three were lower by 0.2 to 0.9 eV. 126 reactions' tops moved by 0.15 eV (13% of their mean distance from the gas's level): 12 were lower by 0.2 to 1.3 eV, and 14 higher by 0.2 to 1.0. So the fastest rate at 250 °C moved over a hundredfold on 17 of 75 faces. Both searches share their potentials and their rules for sites, and can miss the same path. These are calculated steps on ideal slabs, and no forecast of whether or where a film grows, even where the methods agree. A rule that we built on such steps called 22 of 50 published cases of selective deposition rightly (44%), where always saying “no selectivity” gets 25."], "members": [{"member": "amorphous HfO₂ with 6.7 OH per nm²", "r²SCAN+rVV10": -1.36, "rev-vdW-DF2": -1.08, "optB88-vdW": -1.57, "HSE06-D3(BJ)": -1.52, "ωB97M-V": -1.41}, {"member": "bare W(110)", "r²SCAN+rVV10": -2.94, "rev-vdW-DF2": -2.42, "optB88-vdW": -2.51}], "agreement": {"margin": 0.1, "all methods": {"on_each_member's_sign": {"agree": 2, "disagree": 0}, "on_each_pair's_order": {"agree": 1, "disagree": 0}}, "rev-vdW-DF2 against r²SCAN+rVV10": {"on_each_member's_sign": {"agree": 2, "disagree": 0}, "on_each_pair's_order": {"agree": 1, "disagree": 0}, "mean_difference": 0.4, "mean_absolute_difference_as_percent_of_the_mean_size": 18.6, "mean_absolute_difference_in_changes_between_members_as_percent_of_their_mean_size": 15.2}, "optB88-vdW against r²SCAN+rVV10": {"on_each_member's_sign": {"agree": 2, "disagree": 0}, "on_each_pair's_order": {"agree": 1, "disagree": 0}, "mean_difference": 0.11, "mean_absolute_difference_as_percent_of_the_mean_size": 14.9, "mean_absolute_difference_in_changes_between_members_as_percent_of_their_mean_size": 40.5}}}, {"quantity": "the energy of the fastest reaction's top on the layer with one molecule missing, from the reactants, in eV", "methods_and_checks": ["Plane-wave PAW DFT on slabs in the DFT code. Learned potentials proposed the structures, r²SCAN+rVV10 converged them, and any other method is a single point on those. Energies have no zero-point terms. Each member has the fastest of its searched reactions, by transition-state theory at 250 °C and 10 Pa, so the sort can change along the series. A product can fall back until its by-product leaves, or until a further step uses it up, which is assumed to take a second. An H atom that splits off an arriving molecule on a metal is assumed not to return. The layer is one packing in a small periodic cell, on an ideal slab, and a missing molecule repeats in every cell. A real layer has a range of gaps, and boundaries and dirt, and can spread aside to make room. A co-reactant can also change it, as by hydrolysing a silane's remaining ligands. So these numbers don't say whether a real film grows. No barrier in a layer has been checked against a measurement. Forty cases on layers were searched again, from another seed and with twice the effort. In r²SCAN+rVV10, 76 bound states moved by 0.06 eV on average (5% of the binding), and three were lower by 0.2 to 0.9 eV. 126 reactions' tops moved by 0.15 eV (13% of their mean distance from the gas's level): 12 were lower by 0.2 to 1.3 eV, and 14 higher by 0.2 to 1.0. So the fastest rate at 250 °C moved over a hundredfold on 17 of 75 faces. Both searches share their potentials and their rules for sites, and can miss the same path. These are calculated steps on ideal slabs, and no forecast of whether or where a film grows, even where the methods agree. A rule that we built on such steps called 22 of 50 published cases of selective deposition rightly (44%), where always saying “no selectivity” gets 25."], "members": [{"member": "amorphous HfO₂ with 6.7 OH per nm²", "note": "O–H* + Hf(NMe₂)₄ → O–Hf(NMe₂)₃* + HNMe₂. Its top is a constrained structure, and no saddle. Somewhere on its path other bonds changed too, or an inhibitor was pushed up.", "r²SCAN+rVV10": -1.35, "rev-vdW-DF2": -1.07, "optB88-vdW": -1.56, "HSE06-D3(BJ)": -1.52, "ωB97M-V": -1.39}, {"member": "bare W(110)", "note": "Hf(NMe₂)₄ → C₈H₂₃HfN₄* + H*, by C–H scission.", "r²SCAN+rVV10": -2.55, "rev-vdW-DF2": -2.04, "optB88-vdW": -2.07}], "agreement": {"margin": 0.1, "all methods": {"on_each_member's_sign": {"agree": 2, "disagree": 0}, "on_each_pair's_order": {"agree": 1, "disagree": 0}}, "rev-vdW-DF2 against r²SCAN+rVV10": {"on_each_member's_sign": {"agree": 2, "disagree": 0}, "on_each_pair's_order": {"agree": 1, "disagree": 0}, "mean_difference": 0.395, "mean_absolute_difference_as_percent_of_the_mean_size": 20.3, "mean_absolute_difference_in_changes_between_members_as_percent_of_their_mean_size": 19.2}, "optB88-vdW against r²SCAN+rVV10": {"on_each_member's_sign": {"agree": 2, "disagree": 0}, "on_each_pair's_order": {"agree": 1, "disagree": 0}, "mean_difference": 0.135, "mean_absolute_difference_as_percent_of_the_mean_size": 17.7, "mean_absolute_difference_in_changes_between_members_as_percent_of_their_mean_size": 57.5}}}]}